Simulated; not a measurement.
{"series": "Mg clusters on monolayer 1T-HfS₂", "what_changes": "the number of atoms", "about": "These values are gathered from the members' own records, and the series may have further members that aren't given here. A pair of members is compared in the methods that have both. The methods disagree on it if two put it in opposite orders, each by more than any stated margin, and it's otherwise too close to tell if one is within that margin. Signs are counted likewise. A percentage is null where the mean size is within the margin. Agreement between methods doesn't show that they're right.", "quantities": [{"quantity": "heaped less flat, for the whole cluster (positive if flat is lower), in eV", "methods_and_checks": ["Slab DFT in our DFT code, on the lowest flat and heaped clusters that a search with learned potentials and DFT found. Each semilocal method relaxed those, and any hybrid's or VASP's values are single points. A positive binding is a gain. One that breaks or much stretches a bond of the slab counts as reacted, and is used only where no other was found, or where most clusters react. A cluster is heaped if an atom sits on top of others, or stands over 1.2 Å above one and clearly further from the slab, so an upright one counts. Any other is called flat, and can be tilted, puckered or even three-dimensional. Either may be a saddle. This method missed our own marks against measurements. In r²SCAN+rVV10, dimers' binding on metals had a median error of 47% (0.09 eV; always guessing the measured median gives 34%), too strong in 6 of 14, with the right sign in 10 of 11 changes over 0.1 eV. Lone atoms' binding, nearly all on metals, had a median error of 26% (0.53 eV; always guessing the measured median gives 15%), too strong in 21 of 26, with the right sign in 48 of 62 changes over 0.1 eV. Whether the flat cluster of six is the lower gave the observed wetting in 50 of 59 pairs, and wrongly said 'wets' in 9 and 'does not wet' in 0, while guessing that metals alone are wetted gets 50. No nitride, silica or passivated face was among these. The search can miss a form's lowest cluster, and the slab, its mesh or a sheet's cell can be too small. A search of twice the effort from another seed, on 25 random pairs whose surface mostly stays intact, ended over 0.1 eV lower for 8 of 129 structures and as much higher for 1 (by at most 1.2 eV, or 11% of that one's binding against free atoms). It found 6 forms that the first hadn't, and missed 3. With a denser mesh (and a metal one layer thicker) or a wider sheet, the binding per atom of 12 clusters of four against free atoms moved by at most 0.09 eV (2%). Heaped less flat moved by at most 0.11 eV (10% of its mean size), but for one case whose new search missed the lowest heap, by 2.0 eV."], "members": [{"member": "2 atoms", "note": "Its own record lists doubts.", "r²SCAN+rVV10": 0.44, "PBEsol": 0.58, "rev-vdW-DF2": 0.34, "HSE06+D3(BJ)": 0.33}, {"member": "3 atoms", "note": "Its own record lists doubts.", "r²SCAN+rVV10": 0.0, "PBEsol": 0.17, "rev-vdW-DF2": -0.12}, {"member": "4 atoms", "note": "Its flat form's atoms differ in height by 1.0 Å, so that form isn't a level layer. Its own record lists doubts.", "r²SCAN+rVV10": -0.21, "PBEsol": 0.04, "rev-vdW-DF2": -0.06, "HSE06+D3(BJ)": -0.28}, {"member": "5 atoms", "note": "Its flat form's atoms differ in height by 1.0 Å, so that form isn't a level layer. Its own record lists doubts.", "r²SCAN+rVV10": -0.43, "PBEsol": -0.37, "rev-vdW-DF2": -0.27}, {"member": "6 atoms", "note": "Its flat form's atoms differ in height by 1.2 Å, so that form isn't a level layer. Its own record lists doubts.", "r²SCAN+rVV10": -0.54, "PBEsol": -0.61, "rev-vdW-DF2": -0.56, "HSE06+D3(BJ)": -0.55}], "agreement": {"margin": 0.05, "all methods": {"on_each_member's_sign": {"agree": 3, "disagree": 1, "too_close_to_tell": 1}, "on_each_pair's_order": {"agree": 9, "disagree": 1}}, "PBEsol against r²SCAN+rVV10": {"on_each_member's_sign": {"agree": 3, "disagree": 0, "too_close_to_tell": 2}, "on_each_pair's_order": {"agree": 10, "disagree": 0}, "mean_difference": 0.11, "mean_absolute_difference_as_percent_of_the_mean_size": 42.6, "mean_absolute_difference_in_changes_between_members_as_percent_of_their_mean_size": 31.4}, "rev-vdW-DF2 against r²SCAN+rVV10": {"on_each_member's_sign": {"agree": 4, "disagree": 0, "too_close_to_tell": 1}, "on_each_pair's_order": {"agree": 9, "disagree": 1}, "mean_difference": 0.014, "mean_absolute_difference_as_percent_of_the_mean_size": 34.0, "mean_absolute_difference_in_changes_between_members_as_percent_of_their_mean_size": 33.9}, "HSE06+D3(BJ) against r²SCAN+rVV10": {"on_each_member's_sign": {"agree": 3, "disagree": 0}, "on_each_pair's_order": {"agree": 3, "disagree": 0}, "mean_difference": -0.0633, "mean_absolute_difference_as_percent_of_the_mean_size": 16.0, "mean_absolute_difference_in_changes_between_members_as_percent_of_their_mean_size": 10.2}}}, {"quantity": "binding of the last atom, against a lone adatom, in eV", "methods_and_checks": ["Slab DFT in our DFT code, on the lowest flat and heaped clusters that a search with learned potentials and DFT found. Each semilocal method relaxed those, and any hybrid's or VASP's values are single points. A positive binding is a gain. One that breaks or much stretches a bond of the slab counts as reacted, and is used only where no other was found, or where most clusters react. A cluster is heaped if an atom sits on top of others, or stands over 1.2 Å above one and clearly further from the slab, so an upright one counts. Any other is called flat, and can be tilted, puckered or even three-dimensional. Either may be a saddle. This method missed our own marks against measurements. In r²SCAN+rVV10, dimers' binding on metals had a median error of 47% (0.09 eV; always guessing the measured median gives 34%), too strong in 6 of 14, with the right sign in 10 of 11 changes over 0.1 eV. Lone atoms' binding, nearly all on metals, had a median error of 26% (0.53 eV; always guessing the measured median gives 15%), too strong in 21 of 26, with the right sign in 48 of 62 changes over 0.1 eV. Whether the flat cluster of six is the lower gave the observed wetting in 50 of 59 pairs, and wrongly said 'wets' in 9 and 'does not wet' in 0, while guessing that metals alone are wetted gets 50. No nitride, silica or passivated face was among these. The search can miss a form's lowest cluster, and the slab, its mesh or a sheet's cell can be too small. A search of twice the effort from another seed, on 25 random pairs whose surface mostly stays intact, ended over 0.1 eV lower for 8 of 129 structures and as much higher for 1 (by at most 1.2 eV, or 11% of that one's binding against free atoms). It found 6 forms that the first hadn't, and missed 3. With a denser mesh (and a metal one layer thicker) or a wider sheet, the binding per atom of 12 clusters of four against free atoms moved by at most 0.09 eV (2%). Heaped less flat moved by at most 0.11 eV (10% of its mean size), but for one case whose new search missed the lowest heap, by 2.0 eV."], "members": [{"member": "2 atoms", "note": "Its own record lists doubts.", "r²SCAN+rVV10": -0.34, "PBEsol": -0.53, "rev-vdW-DF2": -0.33, "HSE06+D3(BJ)": -0.11}, {"member": "3 atoms", "note": "Its own record lists doubts.", "r²SCAN+rVV10": -0.11, "PBEsol": -0.18, "rev-vdW-DF2": -0.1}, {"member": "4 atoms", "note": "Its flat form's atoms differ in height by 1.0 Å, so that form isn't a level layer. Its own record lists doubts.", "r²SCAN+rVV10": -0.09, "PBEsol": -0.5, "rev-vdW-DF2": -0.3}, {"member": "5 atoms", "note": "Its flat form's atoms differ in height by 1.0 Å, so that form isn't a level layer. Its own record lists doubts.", "r²SCAN+rVV10": 0.16, "PBEsol": 0.05, "rev-vdW-DF2": 0.08}, {"member": "6 atoms", "note": "Its flat form's atoms differ in height by 1.2 Å, so that form isn't a level layer. Its own record lists doubts.", "r²SCAN+rVV10": -0.22, "PBEsol": -0.44, "rev-vdW-DF2": -0.21}], "agreement": {"margin": 0.05, "all methods": {"on_each_member's_sign": {"agree": 4, "disagree": 0, "too_close_to_tell": 1}, "on_each_pair's_order": {"agree": 7, "disagree": 1, "too_close_to_tell": 2}}, "PBEsol against r²SCAN+rVV10": {"on_each_member's_sign": {"agree": 4, "disagree": 0, "too_close_to_tell": 1}, "on_each_pair's_order": {"agree": 7, "disagree": 1, "too_close_to_tell": 2}, "mean_difference": -0.2, "mean_absolute_difference_as_percent_of_the_mean_size": 108.7, "mean_absolute_difference_in_changes_between_members_as_percent_of_their_mean_size": 69.9}, "rev-vdW-DF2 against r²SCAN+rVV10": {"on_each_member's_sign": {"agree": 5, "disagree": 0}, "on_each_pair's_order": {"agree": 7, "disagree": 1, "too_close_to_tell": 2}, "mean_difference": -0.052, "mean_absolute_difference_as_percent_of_the_mean_size": 34.8, "mean_absolute_difference_in_changes_between_members_as_percent_of_their_mean_size": 46.9}}}, {"quantity": "energy per atom over the bulk metal, in eV", "methods_and_checks": ["Slab DFT in our DFT code, on the lowest flat and heaped clusters that a search with learned potentials and DFT found. Each semilocal method relaxed those, and any hybrid's or VASP's values are single points. A positive binding is a gain. One that breaks or much stretches a bond of the slab counts as reacted, and is used only where no other was found, or where most clusters react. A cluster is heaped if an atom sits on top of others, or stands over 1.2 Å above one and clearly further from the slab, so an upright one counts. Any other is called flat, and can be tilted, puckered or even three-dimensional. Either may be a saddle. This method missed our own marks against measurements. In r²SCAN+rVV10, dimers' binding on metals had a median error of 47% (0.09 eV; always guessing the measured median gives 34%), too strong in 6 of 14, with the right sign in 10 of 11 changes over 0.1 eV. Lone atoms' binding, nearly all on metals, had a median error of 26% (0.53 eV; always guessing the measured median gives 15%), too strong in 21 of 26, with the right sign in 48 of 62 changes over 0.1 eV. Whether the flat cluster of six is the lower gave the observed wetting in 50 of 59 pairs, and wrongly said 'wets' in 9 and 'does not wet' in 0, while guessing that metals alone are wetted gets 50. No nitride, silica or passivated face was among these. The search can miss a form's lowest cluster, and the slab, its mesh or a sheet's cell can be too small. A search of twice the effort from another seed, on 25 random pairs whose surface mostly stays intact, ended over 0.1 eV lower for 8 of 129 structures and as much higher for 1 (by at most 1.2 eV, or 11% of that one's binding against free atoms). It found 6 forms that the first hadn't, and missed 3. With a denser mesh (and a metal one layer thicker) or a wider sheet, the binding per atom of 12 clusters of four against free atoms moved by at most 0.09 eV (2%). Heaped less flat moved by at most 0.11 eV (10% of its mean size), but for one case whose new search missed the lowest heap, by 2.0 eV."], "members": [{"member": "2 atoms", "note": "Its own record lists doubts.", "r²SCAN+rVV10": 0.47, "PBEsol": 0.23, "rev-vdW-DF2": 0.19}, {"member": "3 atoms", "note": "Its own record lists doubts.", "r²SCAN+rVV10": 0.45, "PBEsol": 0.2, "rev-vdW-DF2": 0.17}, {"member": "4 atoms", "note": "Its flat form's atoms differ in height by 1.0 Å, so that form isn't a level layer. Its own record lists doubts.", "r²SCAN+rVV10": 0.43, "PBEsol": 0.26, "rev-vdW-DF2": 0.21}, {"member": "5 atoms", "note": "Its flat form's atoms differ in height by 1.0 Å, so that form isn't a level layer. Its own record lists doubts.", "r²SCAN+rVV10": 0.37, "PBEsol": 0.19, "rev-vdW-DF2": 0.16}, {"member": "6 atoms", "note": "Its flat form's atoms differ in height by 1.2 Å, so that form isn't a level layer. Its own record lists doubts.", "r²SCAN+rVV10": 0.4, "PBEsol": 0.23, "rev-vdW-DF2": 0.17}], "agreement": {"margin": 0.04, "all methods": {"on_each_member's_sign": {"agree": 5, "disagree": 0}, "on_each_pair's_order": {"agree": 1, "disagree": 0, "too_close_to_tell": 9}}, "PBEsol against r²SCAN+rVV10": {"on_each_member's_sign": {"agree": 5, "disagree": 0}, "on_each_pair's_order": {"agree": 1, "disagree": 0, "too_close_to_tell": 9}, "mean_difference": -0.202, "mean_absolute_difference_as_percent_of_the_mean_size": 47.6, "mean_absolute_difference_in_changes_between_members_as_percent_of_their_mean_size": 92.0}, "rev-vdW-DF2 against r²SCAN+rVV10": {"on_each_member's_sign": {"agree": 5, "disagree": 0}, "on_each_pair's_order": {"agree": 1, "disagree": 0, "too_close_to_tell": 9}, "mean_difference": -0.244, "mean_absolute_difference_as_percent_of_the_mean_size": 57.5, "mean_absolute_difference_in_changes_between_members_as_percent_of_their_mean_size": 80.0}}}]}